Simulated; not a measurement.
{"property": "local vibrational modes of a defect", "host": "wurtzite GaN", "formula": "GaN", "defect": "Be on a site of Ga paired with F on a site of N", "symbol": "Be_Ga–F_N", "charge": "-1", "space_group_of_the_host": "P6_3mc", "series": ["Local modes of Be on a site of Ga paired with another defect, in wurtzite GaN", "Local modes of Be_Ga–F_N in wurtzite GaN, by charge", "Local modes of Be_Ga–F_N(-1) across hosts"], "method": "Every value is calculated by DFT, and not measured, in the plane-wave PAW program VASP 6.6.1, and is in the meta-GGA r²SCAN unless it's under another method's name. The cell has 72 sites, on the lattice of r²SCAN in our DFT code, with one mean-value k-point, a cutoff of 500 eV and the PAW files Be, F_GW_new, Ga_d_GW and N_GW_new. Its charge has a uniform background, and its forces no correction for that. Each run began with a rough one in PBEsol, from neutral atoms, whose mismatch in charge can set off a BRMIX warning there. The form and spin that it starts from were the lowest at this charge in HSE06, in a search of many sites, shapes and spins in our DFT code, on an earlier build, in which this charge is stable for some Fermi levels. That leaves out states whose carrier spreads into the host's bands. Such a search misses a lower form in about 4% of cases. r²SCAN relaxed that start, and moved each light atom (Be#2 and F#1) by ±0.02 Å along three axes. The other force constants began as the perfect supercell's in r²SCAN, with guessed springs for new bonds. Those that a local mode needs were then calculated, by further moves along it, until at least 95% of it lay along calculated moves. That analysis is by our own code. To compare methods, the screened hybrid HSE06 and the GGAs PBEsol and RPBE were each set to relax the defect in that cell, and to move it there along the highest of those modes, up to three (only the highest of a degenerate set), allowing for a small change in their shape. All keep that one lattice. Each method's own would change its values. There is no dispersion term, spin–orbit coupling, temperature or zero-point expansion of the lattice.", "lab_check": "For modes of heavier atoms, r²SCAN passed a check against 45 measured lines in semiconductors, with none in an oxide. It found no mode for one. Its harmonic values of the rest were 2.0% off on average and 9% at worst, and its changes between defects in one host were 8% off, with the right sign in 269 of the 270 that were over 3%. HSE06 was about 2% off, and PBEsol and RPBE 3 to 4% too low. Over both H and heavier atoms, 45 isotope shifts were 4.6% off. Most of the measured lines were read in abstracts, reviews and tables, and no mode in a gap of the host's bands was among them.", "known_error": "In 95 defects in oxides, nitrides and other crystals with wide gaps, a cell of about twice this size changed local modes by 0.5% on average and 2.6% at most, but for one that relaxed otherwise. A 2×2×2 k-mesh changed those of about 120 defects by 0.2% on average and 3% at most. Harder PAW files at 950 eV changed 115 defects' modes by 0.5% on average and 7% at most. Moving every atom changed three defects' by at most 0.2%. A mode near a band's edge can count as local in one cell and not in another, and one can be missed if it's weakly localised, above all in a gap, or if it lies mostly on a displaced neighbour. Under 1,000 cm⁻¹ HSE06's values, which come from its forces, are now and then rough. ", "definitions": "A local mode here lies outside the perfect crystal's phonon bands (over 1% above their top, or in a gap and 2.5% clear of them), and has at least 30% of its kinetic energy on the light atoms and their neighbours. The defect's other atoms may have modes of their own, which are given apart, and only where they were calculated and lie over 2% above the bands. The point group is that of the atoms within about 3 Å of the defect, to 0.05 Å. Modes that it makes degenerate are given as one, at their mean, since the cell's shape and its k-points can split them, and can lower the point group too. Wavenumbers are harmonic unless they're called anharmonic, and are for each element's commonest isotope. Whether a mode shows in infrared absorption or Raman scattering isn't calculated. A light atom's force constants and own wavenumbers are with every other atom held, along its three principal axes, and aren't lines of a spectrum. Its quartiles are those of the wavenumbers among which its kinetic energy along that axis is shared once all atoms move. Inside the host's bands these are rough, since they rest mostly on the perfect crystal's force constants, and are no sharp lines. A small v is a vacancy.", "notes": ["In the search this charge was stable over less than 0.15 eV of Fermi levels in HSE06 and not stable in r²SCAN, so it may not occur in equilibrium."], "structure_in_r²SCAN": {"shape": "One F lies 0.88 Å from a 4-fold site of N, with 1 Be at 1.63 Å, 3 Ga at 1.98 to 2.51 Å and 2 N at 2.51 to 2.54 Å. One Be lies 0.31 Å from a 4-fold site of Ga, with 1 F at 1.63 Å and 3 N at 1.75 to 1.83 Å. Those two atoms are 1.63 Å apart.", "point_group": "C1, but within 0.15 Å of Cs", "atoms_Å": {"F#1": "0.000 0.000 0.000", "Be#2": "-1.164 0.638 0.949", "N#3": "-2.489 -0.345 0.364", "N#4": "-0.984 2.282 0.369", "N#5": "-0.915 0.491 2.753", "Ga#6": "0.634 -0.407 -1.834", "Ga#7": "2.246 0.209 0.997"}, "largest_force_left_eV/Å": 0.005}, "electrons_in_r²SCAN": {"net_spin_μB": 0, "least_gap_within_one_spin_at_the_k_point_eV": 2.3, "energies_of_other_net_spins_above_it_unrelaxed_eV": {"2 μB": 2.32}}, "top_of_the_host's_phonon_bands_in_r²SCAN": "742 cm⁻¹, from the force constants of a perfect cell of 156 sites. Those lack the long-range field of the longest longitudinal optical waves, which may lie higher, or in a gap. Without that field a gap among the optical bands can also close, and a mode in it then isn't listed.", "local_modes": [{"r²SCAN_wavenumber_cm⁻¹": 754, "degeneracy": 1, "lies": "2% above the host's phonon bands, but so near them that the longest longitudinal optical waves, which the cell lacks, may reach it", "shares_of_its_kinetic_energy": {"N#4": 0.26, "N#3": 0.21, "Be#2": 0.18, "N#5": 0.05}, "moves_for_a_longest_of_1": {"F#1": "-0.03 0.03 -0.04", "Be#2": "-0.83 0.50 0.26", "N#3": "0.67 -0.46 -0.33", "N#4": "0.81 -0.41 -0.35", "N#5": "0.36 -0.22 0.01"}, "changes_of_bonds_with_those_moves": {"F#1–Be#2": 0.92, "Be#2–N#3": -0.39, "Be#2–N#4": -0.48}, "by_method_cm⁻¹": {"r²SCAN": 754, "HSE06": 762, "PBEsol": 731, "RPBE": 740}, "methods'_range_as_%_of_their_mean": 4.1}, {"r²SCAN_wavenumber_cm⁻¹": 479, "degeneracy": 1, "lies": "in the gap between the host's phonon bands, from 342 to 538 cm⁻¹", "shares_of_its_kinetic_energy": {"Be#2": 0.27, "N#4": 0.25, "N#3": 0.23, "N#5": 0.04}, "moves_for_a_longest_of_1": {"F#1": "0.07 0.17 0.01", "Be#2": "-0.48 -0.88 0.04", "N#3": "-0.44 -0.57 -0.21", "N#4": "-0.28 -0.68 0.24", "N#5": "-0.15 -0.28 -0.01"}, "changes_of_bonds_with_those_moves": {"Be#2–N#3": -0.12, "Be#2–N#4": 0.14}, "direction_of_Be#2's_move": "88° from the c axis", "by_method_cm⁻¹": {"r²SCAN": 479, "HSE06": 479, "PBEsol": 462, "RPBE": 468}, "methods'_range_as_%_of_their_mean": 3.7}, {"r²SCAN_wavenumber_cm⁻¹": 467, "degeneracy": 1, "lies": "in the gap between the host's phonon bands, from 342 to 538 cm⁻¹", "shares_of_its_kinetic_energy": {"Be#2": 0.34, "N#5": 0.23, "N#3": 0.11, "N#4": 0.1}, "moves_for_a_longest_of_1": {"F#1": "0.12 -0.07 0.08", "Be#2": "-0.32 0.16 -0.93", "N#3": "-0.25 -0.09 -0.39", "N#4": "-0.05 0.23 -0.38", "N#5": "-0.12 0.05 -0.66"}, "changes_of_bonds_with_those_moves": {"F#1–Be#2": -0.19, "Be#2–N#5": 0.31, "F#1–Ga#7": -0.15}, "direction_of_Be#2's_move": "21° from the c axis", "isotopes_in_r²SCAN": [{"change": "¹⁵N in place of ¹⁴N at N#5", "wavenumber_cm⁻¹": 463, "shift_cm⁻¹": -4.3}], "by_method_cm⁻¹": {"r²SCAN": 467, "HSE06": 466, "PBEsol": 450, "RPBE": 456}, "methods'_range_as_%_of_their_mean": 3.6}, {"r²SCAN_wavenumber_cm⁻¹": 377, "degeneracy": 1, "lies": "in the gap between the host's phonon bands, from 342 to 538 cm⁻¹", "shares_of_its_kinetic_energy": {"F#1": 0.65, "Ga#6": 0.08, "Be#2": 0.03, "N#4": 0.03, "N#3": 0.02}, "moves_for_a_longest_of_1": {"F#1": "-0.74 0.46 0.49", "Be#2": "-0.25 0.15 0.09", "N#3": "-0.21 -0.06 -0.03", "N#4": "-0.05 0.23 -0.03", "N#5": "-0.05 0.03 0.09", "Ga#6": "0.03 -0.02 -0.18", "Ga#7": "0.05 -0.01 0.06"}, "changes_of_bonds_with_those_moves": {"F#1–Be#2": -0.7, "Be#2–N#3": 0.12, "Be#2–N#4": 0.13, "F#1–Ga#6": 0.96, "F#1–Ga#7": 0.51}, "direction_of_F#1's_move": "61° from the c axis"}], "light_atoms_in_r²SCAN": [{"atom": "Be#2", "neighbours_Å": {"F#1": 1.632, "N#3": 1.751, "N#4": 1.752, "N#5": 1.827}, "principal_axes": [{"axis": "-0.88 0.37 0.31", "force_constant_eV/Å²": 12.9, "own_wavenumber_cm⁻¹": 623, "quartiles_cm⁻¹": [580, 620, 650]}, {"axis": "-0.40 -0.91 -0.05", "force_constant_eV/Å²": 12.2, "own_wavenumber_cm⁻¹": 607, "quartiles_cm⁻¹": [480, 630, 720]}, {"axis": "0.26 -0.16 0.95", "force_constant_eV/Å²": 9.52, "own_wavenumber_cm⁻¹": 536, "quartiles_cm⁻¹": [470, 530, 590]}]}, {"atom": "F#1", "neighbours_Å": {"Be#2": 1.632, "Ga#6": 1.983, "Ga#7": 2.466}, "principal_axes": [{"axis": "-0.78 0.47 0.42", "force_constant_eV/Å²": 11.7, "own_wavenumber_cm⁻¹": 410, "quartiles_cm⁻¹": [380, 380, 380]}, {"axis": "0.36 -0.20 0.91", "force_constant_eV/Å²": 7.1, "own_wavenumber_cm⁻¹": 319, "quartiles_cm⁻¹": [300, 310, 320]}, {"axis": "0.52 0.86 -0.01", "force_constant_eV/Å²": 1.85, "own_wavenumber_cm⁻¹": 163, "quartiles_cm⁻¹": [100, 100, 150]}]}], "bonds_by_method_Å": {"F#1–Be#2": {"r²SCAN": 1.632, "HSE06": 1.624, "PBEsol": 1.627, "RPBE": 1.625}}, "host_crystal": {"primitive_cell_Å": ["3.1839 0.0000 0.0000", "-1.5920 2.7574 0.0000", "0.0000 0.0000 5.1846"], "supercell_matrices": {"72 sites": [[-2, 1, 1], [2, -1, 1], [3, 3, 1]]}}, "run_times": ["r²SCAN relaxation, force constants and local modes, in VASP, in the small cell (72 atoms): 6,629 s on 16 vCPUs (Intel Xeon).", "HSE06 relaxation and displacements, in VASP, in the small cell (72 atoms): 2,290 s on 32 vCPUs (Intel Xeon).", "PBEsol relaxation and displacements, in VASP, in the small cell (72 atoms): 735 s on 16 vCPUs (AMD EPYC).", "RPBE relaxation and displacements, in VASP, in the small cell (72 atoms): 738 s on 16 vCPUs (Intel Xeon).", "r²SCAN single point at another spin, in VASP, in the small cell (72 atoms): 215 s on 16 vCPUs (AMD EPYC)."]}